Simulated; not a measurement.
{"series": "Diffusion of Ge in place of Rh, with one Rh vacancy, along grain boundaries of RhAl (CsCl type)", "what_changes": "the boundary", "about": "These values are gathered from the members' own records, and the series may have further members that aren't given here. A pair of members is compared in the methods that have both. The methods disagree on it if two put it in opposite orders, each by more than any stated margin, and it's otherwise too close to tell if one is within that margin. Signs are counted likewise. A percentage is null where the mean size is within the margin. Agreement between methods doesn't show that they're right.", "quantities": [{"quantity": "migration barrier in the easiest direction, in eV", "methods_and_checks": ["r²SCAN forms and saddles in the DFT code, from a learned potential's search, with the other methods as single points on those structures, scaled to their own lattices. They're at 0 K, with one defect in a small periodic cell. Each migration barrier counts from the lowest state in its own cell, so a boundary that binds the mover can have a higher one than the crystal and still carry more. A migration barrier leaves out the cost of forming the defect. Antisites weren't sought beside a guest, while one of the host's own defects stands for any small group that was found with that atom less or more. Too few measurements could be compared to pass or fail our migration barriers in conducting compounds. The mean error of r²SCAN was 1.56 eV for 3 loosely measured activation energies of guests in films of TiN (205% of their size, with all of ours too high). Such measurements disagree widely, and a film may have open gaps between its grains."], "members": [{"member": "Σ3 (112)[1-10] symmetric tilt boundary", "note": "For Ge in place of Rh, with one Rh vacancy, at the boundary: its route along [1-10] passes a form with an atom on another element's site, and such routes weren't sought systematically.", "r²SCAN": 3.29, "PBEsol": 3.25, "RPBE": 2.91}, {"member": "Σ5 (310)[001] symmetric tilt boundary", "r²SCAN": 1.36, "PBEsol": 1.35, "RPBE": 1.17}, {"member": "Σ3 (111)[1-10] symmetric tilt boundary", "note": "For Ge in place of Rh, with one Rh vacancy, at the boundary: its route along [1-10] passes a form with an atom on another element's site, and such routes weren't sought systematically. For Ge in place of Rh, with one Rh vacancy, at the boundary: its highest hop along [1-10] moves 3 atoms at once, by 6.7 Å in all, in a cell only 8.4 Å wide, so its barrier may depend on that width.", "r²SCAN": 2.12, "PBEsol": 2.01, "RPBE": 1.84}], "agreement": {"margin": 0.05, "all methods": {"on_each_member's_sign": {"agree": 3, "disagree": 0}, "on_each_pair's_order": {"agree": 3, "disagree": 0}}, "PBEsol against r²SCAN": {"on_each_member's_sign": {"agree": 3, "disagree": 0}, "on_each_pair's_order": {"agree": 3, "disagree": 0}, "mean_difference": -0.0533, "mean_absolute_difference_as_percent_of_the_mean_size": 2.4, "mean_absolute_difference_in_changes_between_members_as_percent_of_their_mean_size": 5.2}, "RPBE against r²SCAN": {"on_each_member's_sign": {"agree": 3, "disagree": 0}, "on_each_pair's_order": {"agree": 3, "disagree": 0}, "mean_difference": -0.283, "mean_absolute_difference_as_percent_of_the_mean_size": 12.6, "mean_absolute_difference_in_changes_between_members_as_percent_of_their_mean_size": 9.8}}}, {"quantity": "segregation energy of the lowest state, in eV (negative where it's bound)", "methods_and_checks": ["r²SCAN forms and saddles in the DFT code, from a learned potential's search, with the other methods as single points on those structures, scaled to their own lattices. They're at 0 K, with one defect in a small periodic cell. Each migration barrier counts from the lowest state in its own cell, so a boundary that binds the mover can have a higher one than the crystal and still carry more. A migration barrier leaves out the cost of forming the defect. Antisites weren't sought beside a guest, while one of the host's own defects stands for any small group that was found with that atom less or more. Too few measurements could be compared to pass or fail our migration barriers in conducting compounds. The mean error of r²SCAN was 1.56 eV for 3 loosely measured activation energies of guests in films of TiN (205% of their size, with all of ours too high). Such measurements disagree widely, and a film may have open gaps between its grains. "], "members": [{"member": "Σ3 (112)[1-10] symmetric tilt boundary", "note": "For Ge in place of Rh, with one Rh vacancy, at the boundary: its route along [1-10] passes a form with an atom on another element's site, and such routes weren't sought systematically.", "r²SCAN": -1.68, "PBEsol": -1.64, "RPBE": -1.51}, {"member": "Σ5 (310)[001] symmetric tilt boundary", "r²SCAN": -2.49, "PBEsol": -2.47, "RPBE": -2.27}, {"member": "Σ3 (111)[1-10] symmetric tilt boundary", "note": "For Ge in place of Rh, with one Rh vacancy, at the boundary: its route along [1-10] passes a form with an atom on another element's site, and such routes weren't sought systematically. For Ge in place of Rh, with one Rh vacancy, at the boundary: its highest hop along [1-10] moves 3 atoms at once, by 6.7 Å in all, in a cell only 8.4 Å wide, so its barrier may depend on that width.", "r²SCAN": -2.72, "PBEsol": -2.6, "RPBE": -2.34}], "agreement": {"margin": 0.05, "all methods": {"on_each_member's_sign": {"agree": 3, "disagree": 0}, "on_each_pair's_order": {"agree": 3, "disagree": 0}}, "PBEsol against r²SCAN": {"on_each_member's_sign": {"agree": 3, "disagree": 0}, "on_each_pair's_order": {"agree": 3, "disagree": 0}, "mean_difference": 0.06, "mean_absolute_difference_as_percent_of_the_mean_size": 2.6, "mean_absolute_difference_in_changes_between_members_as_percent_of_their_mean_size": 9.6}, "RPBE against r²SCAN": {"on_each_member's_sign": {"agree": 3, "disagree": 0}, "on_each_pair's_order": {"agree": 3, "disagree": 0}, "mean_difference": 0.257, "mean_absolute_difference_as_percent_of_the_mean_size": 11.2, "mean_absolute_difference_in_changes_between_members_as_percent_of_their_mean_size": 20.2}}}, {"quantity": "migration barrier in the easiest direction less the perfect crystal's, in eV", "methods_and_checks": ["r²SCAN forms and saddles in the DFT code, from a learned potential's search, with the other methods as single points on those structures, scaled to their own lattices. They're at 0 K, with one defect in a small periodic cell. Each migration barrier counts from the lowest state in its own cell, so a boundary that binds the mover can have a higher one than the crystal and still carry more. A migration barrier leaves out the cost of forming the defect. Antisites weren't sought beside a guest, while one of the host's own defects stands for any small group that was found with that atom less or more. Too few measurements could be compared to pass or fail our migration barriers in conducting compounds. The mean error of r²SCAN was 1.56 eV for 3 loosely measured activation energies of guests in films of TiN (205% of their size, with all of ours too high). Such measurements disagree widely, and a film may have open gaps between its grains."], "members": [{"member": "Σ3 (112)[1-10] symmetric tilt boundary", "note": "For Ge in place of Rh, with one Rh vacancy, at the boundary: its route along [1-10] passes a form with an atom on another element's site, and such routes weren't sought systematically.", "r²SCAN": -0.19, "PBEsol": -0.14, "RPBE": -0.12}, {"member": "Σ5 (310)[001] symmetric tilt boundary", "r²SCAN": -2.13, "PBEsol": -2.04, "RPBE": -1.86}, {"member": "Σ3 (111)[1-10] symmetric tilt boundary", "note": "For Ge in place of Rh, with one Rh vacancy, at the boundary: its route along [1-10] passes a form with an atom on another element's site, and such routes weren't sought systematically. For Ge in place of Rh, with one Rh vacancy, at the boundary: its highest hop along [1-10] moves 3 atoms at once, by 6.7 Å in all, in a cell only 8.4 Å wide, so its barrier may depend on that width.", "r²SCAN": -1.36, "PBEsol": -1.38, "RPBE": -1.19}], "agreement": {"margin": 0.05, "all methods": {"on_each_member's_sign": {"agree": 3, "disagree": 0}, "on_each_pair's_order": {"agree": 3, "disagree": 0}}, "PBEsol against r²SCAN": {"on_each_member's_sign": {"agree": 3, "disagree": 0}, "on_each_pair's_order": {"agree": 3, "disagree": 0}, "mean_difference": 0.04, "mean_absolute_difference_as_percent_of_the_mean_size": 4.3, "mean_absolute_difference_in_changes_between_members_as_percent_of_their_mean_size": 5.7}, "RPBE against r²SCAN": {"on_each_member's_sign": {"agree": 3, "disagree": 0}, "on_each_pair's_order": {"agree": 3, "disagree": 0}, "mean_difference": 0.17, "mean_absolute_difference_as_percent_of_the_mean_size": 13.9, "mean_absolute_difference_in_changes_between_members_as_percent_of_their_mean_size": 10.3}}}, {"quantity": "activation energy of that mover's dilute flux in the easiest direction less the perfect crystal's, in eV (with the segregation energy counted)", "methods_and_checks": ["r²SCAN forms and saddles in the DFT code, from a learned potential's search, with the other methods as single points on those structures, scaled to their own lattices. They're at 0 K, with one defect in a small periodic cell. Each migration barrier counts from the lowest state in its own cell, so a boundary that binds the mover can have a higher one than the crystal and still carry more. A migration barrier leaves out the cost of forming the defect. Antisites weren't sought beside a guest, while one of the host's own defects stands for any small group that was found with that atom less or more. Too few measurements could be compared to pass or fail our migration barriers in conducting compounds. The mean error of r²SCAN was 1.56 eV for 3 loosely measured activation energies of guests in films of TiN (205% of their size, with all of ours too high). Such measurements disagree widely, and a film may have open gaps between its grains. "], "members": [{"member": "Σ3 (112)[1-10] symmetric tilt boundary", "note": "For Ge in place of Rh, with one Rh vacancy, at the boundary: its route along [1-10] passes a form with an atom on another element's site, and such routes weren't sought systematically.", "r²SCAN": -1.87, "PBEsol": -1.78, "RPBE": -1.63}, {"member": "Σ5 (310)[001] symmetric tilt boundary", "r²SCAN": -4.61, "PBEsol": -4.51, "RPBE": -4.13}, {"member": "Σ3 (111)[1-10] symmetric tilt boundary", "note": "For Ge in place of Rh, with one Rh vacancy, at the boundary: its route along [1-10] passes a form with an atom on another element's site, and such routes weren't sought systematically. For Ge in place of Rh, with one Rh vacancy, at the boundary: its highest hop along [1-10] moves 3 atoms at once, by 6.7 Å in all, in a cell only 8.4 Å wide, so its barrier may depend on that width.", "r²SCAN": -4.08, "PBEsol": -3.98, "RPBE": -3.53}], "agreement": {"margin": 0.05, "all methods": {"on_each_member's_sign": {"agree": 3, "disagree": 0}, "on_each_pair's_order": {"agree": 3, "disagree": 0}}, "PBEsol against r²SCAN": {"on_each_member's_sign": {"agree": 3, "disagree": 0}, "on_each_pair's_order": {"agree": 3, "disagree": 0}, "mean_difference": 0.0967, "mean_absolute_difference_as_percent_of_the_mean_size": 2.7, "mean_absolute_difference_in_changes_between_members_as_percent_of_their_mean_size": 0.4}, "RPBE against r²SCAN": {"on_each_member's_sign": {"agree": 3, "disagree": 0}, "on_each_pair's_order": {"agree": 3, "disagree": 0}, "mean_difference": 0.423, "mean_absolute_difference_as_percent_of_the_mean_size": 12.0, "mean_absolute_difference_in_changes_between_members_as_percent_of_their_mean_size": 11.3}}}]}